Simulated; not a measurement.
{"series": "Adsorption of water and the alcohols, ROH, on 4H-SiC(0001), with one H on each top Si atom", "what_changes": "the group R", "about": "These values are gathered from the members' own records, and the series may have further members that aren't given here. A pair of members is compared in the methods that have both. The methods disagree on it if two put it in opposite orders, each by more than any stated margin, and it's otherwise too close to tell if one is within that margin. Signs are counted likewise. A percentage is null where the mean size is within the margin. Agreement between methods doesn't show that they're right.", "quantities": [{"quantity": "adsorption energy, in eV", "methods_and_checks": ["Plane-wave PAW DFT, with one adsorbate in a periodic slab's cell. A learned potential proposed the poses, r²SCAN+rVV10 relaxed the best, and the other functionals took its lowest structure, which they relaxed again on metals and left as it was elsewhere, so another form may be lower in them. Each value is for the lowest structure found in which the adsorbate stays whole, counted from the clean slab and the free adsorbate, and is negative for binding. A member that reacted in every start, or in effect in its lowest structure, is missing. Reactions weren't searched for and no barrier was calculated, so a member with no remark on a lower product may be only metastable too. Members can also differ in their cell, as each one's coverage shows, and unlike surfaces in their slab's thickness and in how fully they're ended."], "members": [{"member": "H2O", "note": "1.0 per nm²; no bond to the surface; its class is unchecked against measurements", "r²SCAN+rVV10": -0.1, "rev-vdW-DF2": -0.09, "RPBE-D3": -0.11, "HSE06-D3": -0.12, "ωB97M-V": -0.1}, {"member": "MeOH", "note": "1.0 per nm²; no bond to the surface; its class is unchecked against measurements", "r²SCAN+rVV10": -0.17, "rev-vdW-DF2": -0.16, "RPBE-D3": -0.19, "HSE06-D3": -0.2, "ωB97M-V": -0.19}, {"member": "EtOH", "note": "1.0 per nm²; no bond to the surface; its class is unchecked against measurements", "r²SCAN+rVV10": -0.22, "rev-vdW-DF2": -0.21, "RPBE-D3": -0.24, "HSE06-D3": -0.27, "ωB97M-V": -0.25}, {"member": "iPrOH", "note": "1.0 per nm²; no bond to the surface; its class is unchecked against measurements", "r²SCAN+rVV10": -0.25, "rev-vdW-DF2": -0.24, "RPBE-D3": -0.26, "HSE06-D3": -0.3, "ωB97M-V": -0.3}], "agreement": {"margin": 0.05, "all methods": {"on_each_member's_sign": {"agree": 4, "disagree": 0}, "on_each_pair's_order": {"agree": 4, "disagree": 0, "too_close_to_tell": 2}}, "rev-vdW-DF2 against r²SCAN+rVV10": {"on_each_member's_sign": {"agree": 4, "disagree": 0}, "on_each_pair's_order": {"agree": 4, "disagree": 0, "too_close_to_tell": 2}, "mean_difference": 0.01, "mean_absolute_difference_as_percent_of_the_mean_size": 5.4, "mean_absolute_difference_in_changes_between_members_as_percent_of_their_mean_size": 0.0}, "RPBE-D3 against r²SCAN+rVV10": {"on_each_member's_sign": {"agree": 4, "disagree": 0}, "on_each_pair's_order": {"agree": 4, "disagree": 0, "too_close_to_tell": 2}, "mean_difference": -0.015, "mean_absolute_difference_as_percent_of_the_mean_size": 8.1, "mean_absolute_difference_in_changes_between_members_as_percent_of_their_mean_size": 8.0}, "HSE06-D3 against r²SCAN+rVV10": {"on_each_member's_sign": {"agree": 4, "disagree": 0}, "on_each_pair's_order": {"agree": 4, "disagree": 0, "too_close_to_tell": 2}, "mean_difference": -0.0375, "mean_absolute_difference_as_percent_of_the_mean_size": 20.3, "mean_absolute_difference_in_changes_between_members_as_percent_of_their_mean_size": 22.0}, "ωB97M-V against r²SCAN+rVV10": {"on_each_member's_sign": {"agree": 4, "disagree": 0}, "on_each_pair's_order": {"agree": 4, "disagree": 0, "too_close_to_tell": 2}, "mean_difference": -0.025, "mean_absolute_difference_as_percent_of_the_mean_size": 13.5, "mean_absolute_difference_in_changes_between_members_as_percent_of_their_mean_size": 32.0}}}]}